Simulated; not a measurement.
{"series": "Wet etching by water, helped by H₃PO₄, with 3 further water molecules: Si–OSiH₃, with F or CH₃ on the centre", "what_changes": "the number of CH₃ groups on the centre", "about": "These values are gathered from the members' own records, and the series may have further members that aren't given here. A pair of members is compared in the methods that have both. The methods disagree on it if two put it in opposite orders, each by more than any stated margin, and it's otherwise too close to tell if one is within that margin. Signs are counted likewise. A percentage is null where the mean size is within the margin. Agreement between methods doesn't show that they're right.", "quantities": [{"quantity": "the free-energy barrier at 25 °C, in kJ/mol, as the largest rise from the separate reactants, their complex or an intermediate", "methods_and_checks": ["Each cluster is a free molecule, whose name gives the bond that breaks after a dash, or as atoms 1 and 2 of its SMILES, and one step's rate isn't a film's etch rate. The functionals' values are def2-TZVPD single points by PySCF 2.15.1, in SMD water unless another continuum is named, on B3LYP-D4's structures, which a learned potential proposed, and with B3LYP-D4's vibrations. Any CCSD(T) is Psi4 1.11's DLPNO, with MP2's correction to the basis limit and ωB97M-V's solvation. The separate reactants are the cluster alone, and the etchant with its waters, each at 1 mol/L but for water, which is pure. Every method's barrier is along the path whose top is the lowest found by ωB97M-V, though it may start from a minimum beside that path, and every method's highest free energy is on that same path, which needn't be the lowest by the other methods. These calculations missed their check against measurements. ωB97M-V's barriers are 13 kJ/mol (17%) off on average for molecules in water, and order 49 of 53 clearly different pairs rightly, but its differences are about as far off as the measured ones are large. Against films' etch rates it's 27 kJ/mol (30%) off for Si, Ge and their compounds, and 44 (54%) too low for metals' oxides. It orders only 24 of 35 clear pairs of films rightly, and wrongly makes nitride faster than silica in dilute HF, and Ge slower than Si in H₂O₂.", "Water's own path also runs in such a bath, so a barrier above water's doesn't mean that this etchant slows the step."], "members": [{"member": "Si(CH₃)F₂–OSiH₃", "note": "Associative.", "ωB97M-V": 61.1, "PBE0-D3(BJ)": 59.1, "r²SCAN-D4": 54.1, "LC-ωPBE-D3(BJ)": 58.4, "ωB97M-V in C-PCM": 62.9}, {"member": "Si(CH₃)₂F–OSiH₃", "note": "Associative.", "ωB97M-V": 90.7, "PBE0-D3(BJ)": 86.0, "r²SCAN-D4": 81.1, "LC-ωPBE-D3(BJ)": 86.0, "ωB97M-V in C-PCM": 92.8}, {"member": "Si(CH₃)₃–OSiH₃", "note": "Direct.", "ωB97M-V": 99.6, "PBE0-D3(BJ)": 102.2, "r²SCAN-D4": 101.8, "LC-ωPBE-D3(BJ)": 100.4, "ωB97M-V in C-PCM": 110.5}], "agreement": {"margin": 4.0, "all methods": {"on_each_member's_sign": {"agree": 3, "disagree": 0}, "on_each_pair's_order": {"agree": 3, "disagree": 0}}, "PBE0-D3(BJ) against ωB97M-V": {"on_each_member's_sign": {"agree": 3, "disagree": 0}, "on_each_pair's_order": {"agree": 3, "disagree": 0}, "mean_difference": -1.37, "mean_absolute_difference_as_percent_of_the_mean_size": 3.7, "mean_absolute_difference_in_changes_between_members_as_percent_of_their_mean_size": 19.0}, "r²SCAN-D4 against ωB97M-V": {"on_each_member's_sign": {"agree": 3, "disagree": 0}, "on_each_pair's_order": {"agree": 3, "disagree": 0}, "mean_difference": -4.8, "mean_absolute_difference_as_percent_of_the_mean_size": 7.5, "mean_absolute_difference_in_changes_between_members_as_percent_of_their_mean_size": 30.6}, "LC-ωPBE-D3(BJ) against ωB97M-V": {"on_each_member's_sign": {"agree": 3, "disagree": 0}, "on_each_pair's_order": {"agree": 3, "disagree": 0}, "mean_difference": -2.2, "mean_absolute_difference_as_percent_of_the_mean_size": 3.3, "mean_absolute_difference_in_changes_between_members_as_percent_of_their_mean_size": 14.3}, "ωB97M-V in C-PCM against ωB97M-V": {"on_each_member's_sign": {"agree": 3, "disagree": 0}, "on_each_pair's_order": {"agree": 3, "disagree": 0}, "mean_difference": 4.93, "mean_absolute_difference_as_percent_of_the_mean_size": 5.9, "mean_absolute_difference_in_changes_between_members_as_percent_of_their_mean_size": 23.6}}}, {"quantity": "the path's highest free energy above the separate reactants at 25 °C, in kJ/mol", "methods_and_checks": ["Each cluster is a free molecule, whose name gives the bond that breaks after a dash, or as atoms 1 and 2 of its SMILES, and one step's rate isn't a film's etch rate. The functionals' values are def2-TZVPD single points by PySCF 2.15.1, in SMD water unless another continuum is named, on B3LYP-D4's structures, which a learned potential proposed, and with B3LYP-D4's vibrations. Any CCSD(T) is Psi4 1.11's DLPNO, with MP2's correction to the basis limit and ωB97M-V's solvation. The separate reactants are the cluster alone, and the etchant with its waters, each at 1 mol/L but for water, which is pure. Every method's barrier is along the path whose top is the lowest found by ωB97M-V, though it may start from a minimum beside that path, and every method's highest free energy is on that same path, which needn't be the lowest by the other methods. These calculations missed their check against measurements. ωB97M-V's barriers are 13 kJ/mol (17%) off on average for molecules in water, and order 49 of 53 clearly different pairs rightly, but its differences are about as far off as the measured ones are large. Against films' etch rates it's 27 kJ/mol (30%) off for Si, Ge and their compounds, and 44 (54%) too low for metals' oxides. It orders only 24 of 35 clear pairs of films rightly, and wrongly makes nitride faster than silica in dilute HF, and Ge slower than Si in H₂O₂.", "Water's own path also runs in such a bath, so a barrier above water's doesn't mean that this etchant slows the step."], "members": [{"member": "Si(CH₃)F₂–OSiH₃", "ωB97M-V": 61.1, "PBE0-D3(BJ)": 59.1, "r²SCAN-D4": 54.1, "LC-ωPBE-D3(BJ)": 58.4, "ωB97M-V in C-PCM": 62.9}, {"member": "Si(CH₃)₂F–OSiH₃", "ωB97M-V": 90.7, "PBE0-D3(BJ)": 86.0, "r²SCAN-D4": 81.1, "LC-ωPBE-D3(BJ)": 86.0, "ωB97M-V in C-PCM": 92.8}, {"member": "Si(CH₃)₃–OSiH₃", "ωB97M-V": 99.6, "PBE0-D3(BJ)": 102.2, "r²SCAN-D4": 101.8, "LC-ωPBE-D3(BJ)": 100.4, "ωB97M-V in C-PCM": 110.5}], "agreement": {"margin": 4.0, "all methods": {"on_each_member's_sign": {"agree": 3, "disagree": 0}, "on_each_pair's_order": {"agree": 3, "disagree": 0}}, "PBE0-D3(BJ) against ωB97M-V": {"on_each_member's_sign": {"agree": 3, "disagree": 0}, "on_each_pair's_order": {"agree": 3, "disagree": 0}, "mean_difference": -1.37, "mean_absolute_difference_as_percent_of_the_mean_size": 3.7, "mean_absolute_difference_in_changes_between_members_as_percent_of_their_mean_size": 19.0}, "r²SCAN-D4 against ωB97M-V": {"on_each_member's_sign": {"agree": 3, "disagree": 0}, "on_each_pair's_order": {"agree": 3, "disagree": 0}, "mean_difference": -4.8, "mean_absolute_difference_as_percent_of_the_mean_size": 7.5, "mean_absolute_difference_in_changes_between_members_as_percent_of_their_mean_size": 30.6}, "LC-ωPBE-D3(BJ) against ωB97M-V": {"on_each_member's_sign": {"agree": 3, "disagree": 0}, "on_each_pair's_order": {"agree": 3, "disagree": 0}, "mean_difference": -2.2, "mean_absolute_difference_as_percent_of_the_mean_size": 3.3, "mean_absolute_difference_in_changes_between_members_as_percent_of_their_mean_size": 14.3}, "ωB97M-V in C-PCM against ωB97M-V": {"on_each_member's_sign": {"agree": 3, "disagree": 0}, "on_each_pair's_order": {"agree": 3, "disagree": 0}, "mean_difference": 4.93, "mean_absolute_difference_as_percent_of_the_mean_size": 5.9, "mean_absolute_difference_in_changes_between_members_as_percent_of_their_mean_size": 23.6}}}]}